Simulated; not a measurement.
{"reaction": "SiCl(CH3)3 + Si(OCH3)(OSiH3)3 → Si(CH3)3(OSi(OSiH3)3) + CH3Cl", "site": "Si(OCH3)(OSiH3)3 stands for a methoxy group. The surface is silica.", "what": "Exchange. It breaks Si–Cl and C–O, and makes Si–O and C–Cl.", "about": "In area-selective deposition, unwanted growth often starts at a few sites or flaws of the surface that should stay bare. This is one first reaction at such a site, of a precursor, a fragment of one, an inhibitor, a co-reactant or a by-product. The second reactant is a small molecule that stands for one site of a surface, and its other groups only cap the bonds that would go on into the solid. It's free in the gas, so it lacks the solid's stiffness, crowding and neighbouring sites, and a cap that bends round and binds can set a value or a trend. Each molecule is taken as a monomer, though some dimerise, as many of Al's do. The entropies and rates are those of two free molecules, so they don't give a chance of sticking to a surface. The reaction was listed by rule, so the same pair may react faster in another way, and its molecules may never have been made. A complex may be held by a cap, and needn't be the lowest. Formulas show which atoms were joined at the start, and no multiple bonds.", "method": {"program": "PySCF 2.15.1, in Gaussian basis sets with density fitting. Elements beyond Kr have scalar-relativistic core potentials, and lighter ones no relativity.", "search": "The learned potential OrbMol-v2 searched each molecule's shapes, conformers and spins. It sought the path from random guesses with the bonds half made, and by drawing the free molecules together, and followed each saddle down on both sides. Isomers of one complex are taken to interconvert freely.", "structures": "The lowest few forms of each molecule and the lowest path's saddles were relaxed in ωB97X-D3(BJ), in def2-TZVP with def2-SVP on C and H. So were that path's intermediates, and the reactants' complex and the deepest one where the potential binds them by over 34 kJ/mol, in one whole spin. That functional also gave the harmonic vibrations (by finite differences), the dipoles, the Mayer bond orders and the Hirshfeld charges, whose free atoms are spherical, spin-restricted Hartree–Fock ones.", "energies": "Single points on those structures in def2-TZVPD, with no counterpoise correction. ωB97M-V is the main method, and each molecule has the spin that is lowest in it. Open shells are unrestricted, and so is a singlet saddle, pair's complex or molecule with a partly filled d shell, where ωB97X-D3(BJ) finds that lower. Those states were tested for stability only in that functional, from which the others start. The d⁰ molecules of Cr, Ru and Os were tested too, unless a doubt says otherwise, but are taken as open shells only where all four functionals prefer that by 8 kJ/mol or more, since exact exchange favours it. Other singlet molecules are restricted and untested. r²SCAN has no exact exchange, and usually puts barriers too low. Spin–orbit coupling is left out, but for the levels of free O, OH and halogen atoms, which are from separate first-order PBE0 runs in our DFT code.", "thermal_terms": "Ideal gases at 1 bar, of rigid rotors with unscaled harmonic vibrations, each in one conformer. The entropy of modes under about 100 cm⁻¹ is damped by Grimme's formula. All the methods share these terms.", "rates": "Transition-state theory from the free reactants over each saddle, with Eckart's tunnelling. That is in series with their meeting, as hard spheres 5 Å across, and with the products' parting, by detailed balance with such a meeting (or for a single product, with its falling apart at kT/h). They're forward rates, in the limit of high pressure, with any complex in a steady state. An error of 10 kJ/mol changes one eightfold at 300 °C. The shared entropies' error can be tenfold too, and isn't in the spread."}, "known_errors": ["Against measurements on small molecules, ωB97M-V missed three of our five marks. Its reaction enthalpies are off by 7 kJ/mol on average (8%) in 27 cases with no transition metal, which passed, and by 20 (24%) in 14 with one, which missed. Its 16 rates of abstraction are off threefold on average, which passed. Its 12 other rates are off twentyfold, and their changes between like cases by 106%, which missed. The worst are its only two of transition metals: Ti(NMe2)4 with NH3 is ten million times too slow, for no known reason, and Fe(CO)4 with H2, which changes spin, 20,000 times too fast. Its 20 activation energies are off by 7 kJ/mol (42%), which missed. In that order CCSD(T), which lacks that Ti case, is off by 6%, 16%, elevenfold, eightfold and 21%. Four more cases have no calculated rate. Nearly all the rates are of silanes and germanes, and none is of Mo, W, Ru, Rh or Ir, nor of an exchange between centres, a silylation, an addition to an oxo or a transfer of O.", "In 47 random cases with a rate, most of them small, a separate search from other random starts gave one over ten times higher in 1 (2%), by 300,000 times, and over ten times lower in 2.", "DFT refines only the potential's lowest saddle for a stage, unless that fails. ", "No site's model was checked against a measurement on a surface. So a small difference between two sites may be chance."], "molecules": {"SiCl(CH3)3": {"spin": "singlet", "reacting_bonds": ["Si–Cl 2.08 Å, order 1.09"], "charges_e": ["Si +0.39"], "dipole_D": 2.32, "symmetry_number": 3}, "Si(OCH3)(OSiH3)3": {"spin": "singlet", "reacting_bonds": ["C–O 1.42 Å, order 0.87"], "charges_e": ["C -0.02"], "dipole_D": 1.13, "symmetry_number": 1}, "Si(CH3)3(OSi(OSiH3)3)": {"spin": "singlet", "reacting_bonds": ["Si–O 1.66 Å, order 1.03"], "charges_e": ["Si +0.46"], "dipole_D": 1.66, "symmetry_number": 1}, "CH3Cl": {"spin": "singlet", "reacting_bonds": ["C–Cl 1.77 Å, order 0.97"], "charges_e": ["C -0.08"], "dipole_D": 1.95, "symmetry_number": 3}}, "reaction_enthalpy_at_298_K_kJ_mol": {"ωB97M-V": -42.5, "PW6B95-D3(BJ)": -43.9, "PBE0-D3(BJ)": -40.2, "r²SCAN-D4": -41.8, "range": "3.7 kJ/mol, 9% of their mean size", "signs": "agree"}, "of_which_zero_point_kJ_mol": -1.9, "reaction_entropy_at_298_K_J_mol_K": -31.3, "ωB97M-V_reaction_free_energy_at_1_bar_kJ_mol": {"100 °C": -30.6, "200 °C": -27.2, "300 °C": -23.7, "400 °C": -20.2}, "paths": [{"whole_spin": "singlet", "tries": 272, "path": "The lowest found. A lower one may exist.", "stages": [{"no_saddle_in_DFT": "The potential has one between the reactants' complex and an intermediate that of the reacting bonds has only the old C–O and the new Si–O. DFT converged one from it, but its descents didn't reach those minima.", "electronic_energy_of_the_potentials_saddle_over_the_free_reactants_kJ_mol": {"ωB97M-V": 105.0, "PW6B95-D3(BJ)": 104.4, "PBE0-D3(BJ)": 117.2, "r²SCAN-D4": 118.5, "range": "14.1 kJ/mol, 13% of their mean size", "signs": "agree"}}, {"saddle_between": "an intermediate that of the reacting bonds has only the old C–O and the new Si–O and the products' complex, by descents on the potential, whose saddle is like this one", "imaginary_mode_cm-1": "573i", "enthalpy_over_the_free_reactants_at_298_K_kJ_mol": {"ωB97M-V": 224.4, "PW6B95-D3(BJ)": 212.8, "PBE0-D3(BJ)": 229.5, "r²SCAN-D4": 211.0, "range": "18.5 kJ/mol, 8% of their mean size", "signs": "agree"}, "of_which_zero_point_kJ_mol": 0.3, "entropy_at_298_K_J_mol_K": -215.2, "parting": ["Si–Cl 3.94 Å, order 0.00", "C–O 2.09 Å, order 0.25"], "forming": ["Si–O 1.70 Å, order 0.86", "C–Cl 2.54 Å, order 0.45"], "other_bonds_between_the_two": ["Cl–Si 3.12 Å, order 0.13"], "charge_on_the_first_reactants_atoms_e": -0.05, "structure_Å": "C 0.00 0.00 0.00; H -0.22 0.01 1.08; H 0.35 1.00 -0.29; H 0.83 -0.71 -0.16; Si -1.51 -0.46 -0.98; C -2.09 -2.19 -0.60; H -2.60 -2.20 0.38; H -2.80 -2.53 -1.36; H -1.26 -2.91 -0.55; C -2.88 0.77 -0.73; H -3.12 0.82 0.35; H -3.79 0.48 -1.26; H -2.59 1.78 -1.05; Cl -2.31 -2.30 -4.37; C -0.03 -2.16 -3.26; H 0.18 -2.13 -4.33; H 0.67 -1.62 -2.62; H -0.48 -3.06 -2.87; O -1.04 -0.45 -2.61; Si -1.41 0.64 -3.80; O -2.99 0.82 -4.06; Si -4.44 0.05 -4.25; H -4.71 -0.86 -3.12; H -4.55 -0.63 -5.56; H -5.44 1.15 -4.20; O -0.56 0.27 -5.12; Si -0.81 -0.44 -6.59; H -2.24 -0.51 -6.95; H -0.17 -1.78 -6.61; H -0.09 0.41 -7.58; O -0.87 2.06 -3.23; Si -1.40 3.60 -3.45; H -0.30 4.52 -3.06; H -2.58 3.87 -2.60; H -1.75 3.84 -4.88"}]}], "rates": {"°C": [100, 200, 300, 400], "log10_rate_constant_cm3_per_molecule_and_s": {"ωB97M-V": [-48.9, -42.0, -37.5, -34.2], "PW6B95-D3(BJ)": [-47.3, -40.7, -36.4, -33.3], "PBE0-D3(BJ)": [-49.6, -42.6, -37.9, -34.6], "r²SCAN-D4": [-47.0, -40.5, -36.3, -33.2], "range": [2.6, 2.1, 1.6, 1.4]}, "ωB97M-V_log10_chance_per_collision": [-39.3, -32.5, -28.0, -24.8], "ωB97M-V_limited_at_300_°C_by": "a saddle", "ωB97M-V_tunnelling_factor_at_the_highest_saddle": [1.2, 1.1, 1.1, 1.1]}, "doubts": ["Some of these results are doubtful; see the notes after them."], "notes_on_the_results": {"doubts": ["A stage of the singlet path has no saddle in DFT, and its rate takes that stage to be no bottleneck."]}, "run_times": ["search over shapes, conformers and spins, with the learned potential OrbMol-v2, 3 runs (5 to 21 atoms): 14 to 102 s each on 4 vCPUs (AMD EPYC).", "ωB97X-D3(BJ) relaxations and vibrations, and single points in four functionals, in PySCF (14 atoms): 279 s on 8 vCPUs (Intel Xeon).", "ωB97X-D3(BJ) relaxations and vibrations, and single points in four functionals, in PySCF (21 atoms): 1,387 s on 16 vCPUs (AMD EPYC).", "search over shapes, conformers and spins, with the learned potential OrbMol-v2 (30 atoms): 91 s on 16 vCPUs (Intel Xeon).", "ωB97X-D3(BJ) relaxations and vibrations, and single points in four functionals, in PySCF (30 atoms): 2,949 s on 32 vCPUs (AMD EPYC).", "ωB97X-D3(BJ) relaxations and vibrations, and single points in four functionals, in PySCF (5 atoms): 38 s on 4 vCPUs (AMD EPYC).", "search for a reaction's path, with the learned potential OrbMol-v2, 2 runs (35 atoms): 1,912 to 2,402 s each on 16 vCPUs (AMD EPYC).", "ωB97X-D3(BJ) saddle search and vibrations, and single points in four functionals, in PySCF, 2 runs (35 atoms): 5,041 to 13,511 s each on 32 vCPUs (AMD EPYC).", "ωB97X-D3(BJ) relaxation of a complex, in PySCF (35 atoms): 6,103 s on 32 vCPUs (AMD EPYC)."]}